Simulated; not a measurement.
{"material": "I4/mmm Ca₄Bi₂O(001) on F-43m GaN(110)", "family": "junctions of semiconductors and insulators", "design": {"substrate": "GaN F-43m", "film": "Ca4Bi2O", "fit": 1}, "method": "One abrupt interface between two stoichiometric slabs in vacuum, at 0 K, with the film strained to the substrate. Indices are on the axes of each space group's standard setting. Each crystal was relaxed beforehand in r²SCAN+rVV10 in VASP. The learned potential PET-MAD ranked its faces and endings, and with D3 chose the arrangement, and but for magnetic metals and some other magnets set the film's thinning and inner displacements and each slab's far face, which DFT holds as they are. r²SCAN+rVV10 in our DFT code (PAW, 480 eV, dipole correction) relaxed up to 6 Å on each side of the interface, and the same atoms of each slab alone, for up to three pairs of endings. The values are those of the pair with the highest work of separation less the cost of its two cuts, which is the potential's less what the bare slabs gain in DFT. Band edges are those of the unstrained bulk crystals in HSE06, plus any spin–orbit shift from r²SCAN in VASP, lined up by the atoms' potentials in each slab's middle, and followed to the interface along any field there.", "check_against_measurements": {"summary": "The valence offsets were compared with published measurements on 103 pairs, whatever face was measured, and the conduction offsets on 40, many of them derived from measured gaps. They were 0.91 and 0.93 eV off (root mean square). Half of the valence offsets were within 0.38 eV, but 19 missed by over 1 eV, and the worst by 3.9 eV. Sorted afterwards, those with a face that is said to be made neutral by a partly filled plane, or with a warning of a field, did no better than predicting no change, and those with a gap of over 6 eV were about 1.2 eV off. The work and the dipole are unchecked. About a fifth of the library was added after this comparison: most of its magnets, ordered alloys and semimetals, every crystal of over 24 atoms, and those with Pr, Nd or a noble gas.", "properties": {"valence offset": {"bar": "missed, with a mean error in a change of 0.92 eV, against a bar of 0.35 and 1.76 for predicting no change", "least_change_taken_as_resolved": "0.95 eV"}, "conduction offset": {"bar": "missed, with a mean error in a change of 0.70 eV, against a bar of 0.35 and 1.42 for predicting no change", "least_change_taken_as_resolved": "0.95 eV"}}}, "known_limit": "Our DFT code often warns that a k-mesh, which is shifted off Γ, lacks the crystal's symmetry. For 107 bulk crystals with that warning, the HSE06 gaps were within 0.1 eV of VASP's. Its effect on the slabs is untested.", "warnings": ["Nothing tests how far the two crystals would react in time, or whether this interface could be grown. Other faces, endings or oxygen contents can give very different values."], "substrate": {"formula": "GaN", "space_group": "F-43m", "lattice_lengths_A": [4.497, 4.497, 4.497], "face": "(110)", "cells_in_the_ending": 1, "outer_planes_before_relaxing": "GaN, GaN at 1.6 Å", "on_the_relaxed_bare_face": "each element's outermost atom lies at a depth of 0.0 Å for N and 0.2 Å for Ga", "hse06_gap_eV": 3.0, "r2scan_rvv10_gap_without_spin_orbit_coupling_eV": 2.14, "spin_orbit_coupling_included": true, "bare_ionisation_energy_eV": 6.67, "bare_electron_affinity_eV": 3.66}, "film": {"formula": "Ca4Bi2O", "space_group": "I4/mmm", "lattice_lengths_A": [4.722, 4.722, 16.466], "face": "(001)", "cells_in_the_ending": 1, "outer_planes_before_relaxing": "Ca, Bi at 0.4 Å, Ca₂O at 2.7 Å", "on_the_relaxed_bare_face": "each element's outermost atom lies at a depth of 0.0 Å for Ca, 0.2 Å for Bi and 2.5 Å for O", "note": "The lattice lengths are the unstrained crystal's, and the bare levels the strained film's.", "hse06_gap_eV": 0.92, "r2scan_rvv10_gap_without_spin_orbit_coupling_eV": 1.15, "spin_orbit_coupling_included": true, "bare_ionisation_energy_eV": 3.44, "bare_electron_affinity_eV": 2.52}, "fit": "2 cells of Ca₄Bi₂O(001) on 3 of GaN(110), with [010] along [001], in 42.9 Å² and 114 atoms; the film is strained by +1.0% and −4.8% in the plane and +1.3% along its normal", "values": {"valence_offset_eV": 2.69, "conduction_offset_eV": 0.61, "work_of_separation_J_per_m2": 1.55, "shortest_distance_across_A": 2.32, "interface_dipole_eV": -0.54, "alignment": "staggered (type II), with the lower conduction edge in GaN and the higher valence edge in Ca₄Bi₂O"}, "standard_errors": {}, "definitions": {"valence_offset_eV": "The film's valence edge less the substrate's.", "conduction_offset_eV": "The film's conduction edge less the substrate's.", "work_of_separation_J_per_m2": "The energy to part the interface into two relaxed slabs, with the film still strained.", "shortest_distance_across_A": "The shortest distance between an atom of the substrate and one of the film.", "interface_dipole_eV": "How far joining raises the film's levels against the substrate's, from where a common vacuum level puts them."}, "search": ["the learned potential PET-MAD, with D3's dispersion, relaxed 32 placings, and has a work of separation of 1.65 J/m² for this one", "GaN ends, before relaxing and in one cell of its face, in GaN, GaN at 1.6 Å", "Ca₄Bi₂O ends, before relaxing and in one cell of its face, in Ca, Bi at 0.4 Å, Ca₂O at 2.7 Å"], "other_endings": [], "bonding": "shortest distance across 2.32 Å (Ca–N, the film's atom first); contacts within 1.17 times their covalent radii and 0.7 Å of both atoms' shortest: Ca–N 7.0 per nm² at 2.32–2.49 Å, Ca–Ga 2.3 per nm² at 2.83 Å, Bi–Ga 4.7 per nm² at 2.85 Å", "structure": {"cell_A": [[0.0, 4.497, 0.0], [-9.539, 0.0, 0.0], [0.0, 0.0, 56.0]], "symbols": "Ga N Ga N Ga N Ga N Ga N Ga N Ga N Ga N Ga N Ga N Ga N Ga N Ga N Ga N Ga N Ga N Ga N Ga N Ga N Ga N Ga N Ga N Ga N Ga N Ga N Ga N Ga N Ga N Ga N Ga N Ga N Ga N Ga N Ga N Ga N Ga N Ca Bi Ca Ca O Bi Ca Ca Bi Ca Ca O Bi Ca Ca Bi Ca Ca O Bi Ca Ca Bi Ca Ca O Bi Ca Ca Bi Ca Ca O Bi Ca Ca Bi Ca Ca O Bi Ca", "substrate_atoms": 72, "positions_from_the_learned_potential_A": [[-4.77, 2.47, 7.35], [-3.18, 3.36, 7.12], [-6.36, 0.02, 8.68], [-4.77, 1.12, 8.72], [-4.77, 2.26, 10.33], [-6.36, 3.38, 10.3], [-6.36, 0.0, 11.9], [-4.77, 1.12, 11.9], [-4.77, 2.25, 13.49], [-6.36, 3.37, 13.49], [-3.18, 0.0, 15.08], [-4.77, 1.12, 15.08], [-4.77, 2.25, 16.67], [-3.18, 3.37, 16.67], [-6.36, 0.0, 18.26], [-4.77, 1.12, 18.26], [-4.79, 2.25, 19.82], [-6.37, 3.38, 19.87], [-6.38, 0.0, 21.45], [-4.78, 1.12, 21.41], [-4.81, 2.26, 22.99], [-6.36, 3.39, 23.09], [-6.3, 0.1, 24.64], [-4.69, 1.15, 24.56], [-1.59, 2.47, 7.35], [-9.54, 3.36, 7.12], [-3.18, 0.02, 8.68], [-1.59, 1.12, 8.72], [-1.59, 2.26, 10.33], [-3.18, 3.38, 10.3], [-3.18, 0.0, 11.9], [-1.59, 1.12, 11.9], [-1.59, 2.25, 13.49], [-3.18, 3.37, 13.49], [-0.0, 0.0, 15.08], [-1.59, 1.12, 15.08], [-1.59, 2.25, 16.67], [-0.0, 3.37, 16.67], [-3.18, 0.0, 18.26], [-1.59, 1.12, 18.26], [-1.57, 2.25, 19.82], [-3.18, 3.35, 19.8], [-3.18, 0.02, 21.3], [-1.58, 1.12, 21.41], [-1.55, 2.26, 22.99], [-3.18, 3.3, 22.87], [-3.18, 0.16, 24.11], [-1.68, 1.15, 24.57], [-7.95, 2.47, 7.35], [-6.36, 3.36, 7.12], [-9.54, 0.02, 8.68], [-7.95, 1.12, 8.72], [-7.95, 2.26, 10.33], [-9.54, 3.38, 10.3], [0.0, 0.0, 11.9], [-7.95, 1.12, 11.9], [-7.95, 2.25, 13.49], [0.0, 3.37, 13.49], [-6.36, 0.0, 15.08], [-7.95, 1.12, 15.08], [-7.95, 2.25, 16.67], [-6.36, 3.37, 16.67], [0.0, 0.0, 18.26], [-7.95, 1.12, 18.26], [-7.95, 2.24, 19.86], [-9.53, 3.38, 19.87], [-9.52, 0.0, 21.45], [-7.95, 1.15, 21.48], [-7.95, 2.26, 23.12], [-0.0, 3.39, 23.09], [-0.07, 0.1, 24.64], [-7.95, 1.1, 24.67], [-7.96, 1.65, 48.88], [-5.57, 3.9, 48.72], [-7.95, 3.9, 46.29], [-5.57, 1.65, 46.32], [-7.95, 1.65, 46.38], [-5.57, 3.9, 43.95], [-7.95, 1.65, 43.55], [-5.57, 3.9, 40.72], [-7.95, 1.65, 40.32], [-5.57, 1.65, 37.96], [-7.95, 3.9, 37.97], [-5.57, 3.9, 37.97], [-7.95, 1.65, 35.62], [-5.57, 3.9, 35.22], [-7.95, 1.65, 32.38], [-5.57, 3.9, 31.98], [-7.95, 3.9, 29.72], [-5.56, 1.65, 29.71], [-7.95, 1.65, 29.85], [-5.59, 3.88, 27.33], [-3.18, 1.76, 26.42], [-3.19, 1.65, 48.88], [-0.8, 3.9, 48.72], [-3.18, 3.9, 46.29], [-0.8, 1.65, 46.32], [-3.18, 1.65, 46.38], [-0.8, 3.9, 43.95], [-3.18, 1.65, 43.55], [-0.8, 3.9, 40.72], [-3.18, 1.65, 40.32], [-0.8, 1.65, 37.96], [-3.18, 3.9, 37.97], [-0.8, 3.9, 37.97], [-3.18, 1.65, 35.62], [-0.8, 3.9, 35.22], [-3.18, 1.65, 32.38], [-0.8, 3.9, 31.98], [-3.18, 3.91, 29.63], [-0.8, 1.65, 29.71], [-3.18, 1.66, 29.92], [-0.77, 3.87, 27.33], [-7.95, 1.7, 26.88]], "relaxed_positions_A": [[-4.77, 2.47, 7.35], [-3.18, 3.36, 7.12], [-6.36, 0.02, 8.68], [-4.77, 1.12, 8.72], [-4.77, 2.26, 10.33], [-6.36, 3.38, 10.3], [-6.36, 0.0, 11.9], [-4.77, 1.12, 11.9], [-4.77, 2.25, 13.49], [-6.36, 3.37, 13.49], [-3.18, 0.0, 15.08], [-4.77, 1.12, 15.08], [-4.77, 2.25, 16.67], [-3.18, 3.37, 16.67], [-6.36, 0.0, 18.26], [-4.77, 1.12, 18.26], [-4.79, 2.25, 19.83], [-6.37, 3.38, 19.86], [-6.38, 0.0, 21.47], [-4.78, 1.12, 21.41], [-4.8, 2.26, 23.0], [-6.36, 3.39, 23.1], [-6.29, 0.1, 24.66], [-4.68, 1.15, 24.57], [-1.59, 2.47, 7.35], [-9.54, 3.36, 7.12], [-3.18, 0.02, 8.68], [-1.59, 1.12, 8.72], [-1.59, 2.26, 10.33], [-3.18, 3.38, 10.3], [-3.18, 0.0, 11.9], [-1.59, 1.12, 11.9], [-1.59, 2.25, 13.49], [-3.18, 3.37, 13.49], [0.0, 0.0, 15.08], [-1.59, 1.12, 15.08], [-1.59, 2.25, 16.67], [0.0, 3.37, 16.67], [-3.18, 0.0, 18.26], [-1.59, 1.12, 18.26], [-1.57, 2.25, 19.83], [-3.18, 3.35, 19.81], [-3.18, 0.02, 21.32], [-1.58, 1.12, 21.41], [-1.56, 2.26, 23.0], [-3.18, 3.31, 22.87], [-3.18, 0.15, 24.13], [-1.68, 1.15, 24.57], [-7.95, 2.47, 7.35], [-6.36, 3.36, 7.12], [-9.54, 0.02, 8.68], [-7.95, 1.12, 8.72], [-7.95, 2.26, 10.33], [-9.54, 3.38, 10.3], [0.0, 0.0, 11.9], [-7.95, 1.12, 11.9], [-7.95, 2.25, 13.49], [0.0, 3.37, 13.49], [-6.36, 0.0, 15.08], [-7.95, 1.12, 15.08], [-7.95, 2.25, 16.67], [-6.36, 3.37, 16.67], [0.0, 0.0, 18.26], [-7.95, 1.12, 18.26], [-7.95, 2.24, 19.87], [-9.53, 3.38, 19.86], [-9.52, 0.0, 21.47], [-7.95, 1.15, 21.48], [-7.95, 2.25, 23.14], [-0.0, 3.39, 23.1], [-0.07, 0.1, 24.66], [-7.95, 1.1, 24.69], [-7.95, 1.63, 48.87], [-5.57, 3.88, 48.71], [-7.95, 3.88, 46.28], [-5.57, 1.64, 46.31], [-7.95, 1.63, 46.38], [-5.57, 3.88, 43.95], [-7.95, 1.64, 43.55], [-5.57, 3.88, 40.71], [-7.95, 1.63, 40.31], [-5.56, 1.63, 37.96], [-7.95, 3.88, 37.96], [-5.57, 3.88, 37.96], [-7.95, 1.64, 35.61], [-5.57, 3.88, 35.21], [-7.95, 1.63, 32.37], [-5.57, 3.88, 31.97], [-7.95, 3.88, 29.71], [-5.55, 1.63, 29.69], [-7.95, 1.63, 29.78], [-5.59, 3.85, 27.33], [-3.18, 1.73, 26.48], [-3.19, 1.63, 48.87], [-0.8, 3.88, 48.71], [-3.18, 3.88, 46.28], [-0.8, 1.64, 46.31], [-3.18, 1.63, 46.38], [-0.8, 3.88, 43.95], [-3.18, 1.64, 43.55], [-0.8, 3.88, 40.71], [-3.18, 1.63, 40.31], [-0.8, 1.63, 37.96], [-3.18, 3.88, 37.96], [-0.8, 3.88, 37.96], [-3.18, 1.64, 35.61], [-0.8, 3.88, 35.21], [-3.18, 1.63, 32.37], [-0.8, 3.88, 31.97], [-3.18, 3.9, 29.61], [-0.81, 1.63, 29.69], [-3.18, 1.65, 29.87], [-0.77, 3.85, 27.33], [-7.95, 1.66, 26.94]], "largest_force_eV_per_A": 0.078}, "run_times": ["structure search with the learned potential PET-MAD and D3 (114 atoms): 360 s on 16 vCPUs (Intel Xeon).", "r²SCAN+rVV10 potentials and edges of a bulk crystal in our DFT code, 2 runs (2 to 7 atoms): 6 to 9 s each on 16 vCPUs (AMD EPYC, Intel Xeon).", "HSE06 band edges of a bulk crystal in our DFT code, 2 runs (2 to 7 atoms): 4 to 7 s each on 16 vCPUs (AMD EPYC).", "r²SCAN+rVV10 relaxation of a slab in our DFT code, 3 runs (42 to 114 atoms): 47 to 225 s each on 16 vCPUs (AMD EPYC, Intel Xeon).", "r²SCAN+rVV10 single point of a slab in our DFT code, 3 runs (42 to 114 atoms): 23 to 131 s each on 16 vCPUs (AMD EPYC, Intel Xeon)."]}